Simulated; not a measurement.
{"reaction": "Si(CH3)(N(CH3)2)(OCH3)2 + CH3OH → Si(N(CH3)2)(OCH3)3 + CH4", "what": "Protolysis in the gas: the CH3O of CH3OH takes the place of CH3 on Si, and that leaves with its H.", "about": "One reaction of two uncharged molecules in the gas. The first is a precursor for atomic layer or chemical vapour deposition, a fragment of one or the product of its earlier exchanges, and the other a co-reactant, etchant, by-product or radical that it may meet. Such reactions run where doses overlap, and are only analogues of those on a surface. The reaction was listed by rule, so the same pair may react faster in another way, and its molecules may never have been made. Each is taken as a monomer, though some, such as BH3 and many of Al's, dimerise. Formulas show which atoms are joined, and no multiple bonds.", "method": {"program": "PySCF 2.15.1, in Gaussian basis sets with density fitting. Elements beyond Kr have scalar-relativistic core potentials, and lighter ones no relativity.", "search": "The learned potential OrbMol-v2 searched each molecule's shapes, conformers and spins. It sought the path from random guesses with the bonds half made, and by drawing the free molecules together, and followed each saddle down on both sides. Isomers of one complex are taken to interconvert freely.", "structures": "The lowest few forms of each molecule and the lowest path's saddles were relaxed in ωB97X-D3(BJ), in def2-TZVP with def2-SVP on C and H. So were that path's intermediates, and the reactants' complex and the deepest one where the potential binds them by over 34 kJ/mol, in one whole spin. That functional also gave the harmonic vibrations (by finite differences), the dipoles, the Mayer bond orders and the Hirshfeld charges, whose free atoms are spherical, spin-restricted Hartree–Fock ones.", "energies": "Single points on those structures in def2-TZVPD, with no counterpoise correction. ωB97M-V is the main method, and each molecule has the spin that is lowest in it. Open shells are unrestricted, and so is a singlet saddle, pair's complex or molecule with a partly filled d shell, where ωB97X-D3(BJ) finds that lower. Those states were tested for stability only in that functional, from which the others start. The d⁰ molecules of Cr, Ru and Os were tested too, unless a doubt says otherwise, but are taken as open shells only where all four functionals prefer that by 8 kJ/mol or more, since exact exchange favours it. Other singlet molecules are restricted and untested. r²SCAN has no exact exchange, and usually puts barriers too low. Spin–orbit coupling is left out, but for the levels of free O, OH and halogen atoms, which are from separate first-order PBE0 runs in our DFT code.", "thermal_terms": "Ideal gases at 1 bar, of rigid rotors with unscaled harmonic vibrations, each in one conformer. The entropy of modes under about 100 cm⁻¹ is damped by Grimme's formula. All the methods share these terms.", "rates": "Transition-state theory from the free reactants over each saddle, with Eckart's tunnelling. That is in series with their meeting, as hard spheres 5 Å across, and with the products' parting, by detailed balance with such a meeting (or for a single product, with its falling apart at kT/h). They're forward rates, in the limit of high pressure, with any complex in a steady state. An error of 10 kJ/mol changes one eightfold at 300 °C. The shared entropies' error can be tenfold too, and isn't in the spread."}, "known_errors": ["Against measurements on small molecules, ωB97M-V missed three of our five marks. Its reaction enthalpies are off by 7 kJ/mol on average (8%) in 27 cases with no transition metal, which passed, and by 20 (24%) in 14 with one, which missed. Its 16 rates of abstraction are off threefold on average, which passed. Its 12 other rates are off twentyfold, and their changes between like cases by 106%, which missed. The worst are its only two of transition metals: Ti(NMe2)4 with NH3 is ten million times too slow, for no known reason, and Fe(CO)4 with H2, which changes spin, 20,000 times too fast. Its 20 activation energies are off by 7 kJ/mol (42%), which missed. In that order CCSD(T), which lacks that Ti case, is off by 6%, 16%, elevenfold, eightfold and 21%. Four more cases have no calculated rate. Nearly all the rates are of silanes and germanes, and none is of Mo, W, Ru, Rh or Ir, nor of an exchange between centres, a silylation, an addition to an oxo or a transfer of O.", "In 47 random cases with a rate, most of them small, a separate search from other random starts gave one over ten times higher in 1 (2%), by 300,000 times, and over ten times lower in 2.", "DFT refines only the potential's lowest saddle for a stage, unless that fails. "], "molecules": {"Si(CH3)(N(CH3)2)(OCH3)2": {"spin": "singlet", "reacting_bonds": ["Si–C 1.86 Å, order 1.18"], "charges_e": ["Si +0.49"], "dipole_D": 0.2, "symmetry_number": 1}, "CH3OH": {"spin": "singlet", "reacting_bonds": ["H–O 0.96 Å, order 0.98"], "dipole_D": 1.78, "symmetry_number": 1}, "Si(N(CH3)2)(OCH3)3": {"spin": "singlet", "reacting_bonds": ["Si–O 1.63 Å, order 1.21"], "charges_e": ["Si +0.53"], "dipole_D": 0.97, "symmetry_number": 1}, "CH4": {"spin": "singlet", "reacting_bonds": ["H–C 1.10 Å, order 1.00"], "dipole_D": 0.0, "symmetry_number": 12}}, "reaction_enthalpy_at_298_K_kJ_mol": {"ωB97M-V": -116.3, "PW6B95-D3(BJ)": -118.2, "PBE0-D3(BJ)": -108.8, "r²SCAN-D4": -118.6, "range": "9.8 kJ/mol, 8% of their mean size", "signs": "agree"}, "of_which_zero_point_kJ_mol": -0.6, "reaction_entropy_at_298_K_J_mol_K": -30.0, "ωB97M-V_reaction_free_energy_at_1_bar_kJ_mol": {"100 °C": -104.7, "200 °C": -101.1, "300 °C": -97.3, "400 °C": -93.4}, "paths": [{"whole_spin": "singlet", "tries": 224, "path": "The lowest found. A lower one may exist.", "stages": [{"saddle_between": "the reactants' complex and the products' complex, by descents on the potential, whose saddle is like this one", "imaginary_mode_cm-1": "1268i", "enthalpy_over_the_free_reactants_at_298_K_kJ_mol": {"ωB97M-V": 159.3, "PW6B95-D3(BJ)": 157.2, "PBE0-D3(BJ)": 155.1, "r²SCAN-D4": 144.7, "range": "14.6 kJ/mol, 9% of their mean size", "signs": "agree"}, "of_which_zero_point_kJ_mol": -1.6, "entropy_at_298_K_J_mol_K": -204.8, "parting": ["Si–C 2.19 Å, order 0.64", "H–O 1.20 Å, order 0.39"], "forming": ["Si–O 1.85 Å, order 0.71", "H–C 1.37 Å, order 0.44"], "other_bonds_between_the_two": ["Si–H 1.87 Å, order 0.14"], "charge_on_the_first_reactants_atoms_e": -0.05, "structure_Å": "C 0.00 0.00 0.00; H -1.06 0.29 0.06; H 0.18 -0.51 -0.96; H 0.62 0.91 0.02; O 0.28 -0.84 1.10; Si 1.78 -1.41 1.52; C 2.13 -3.50 0.98; H 1.85 -4.50 1.37; H 1.80 -3.46 -0.06; H 3.23 -3.47 1.04; O 2.52 -1.04 0.05; C 3.88 -1.27 -0.25; H 4.29 -0.41 -0.80; H 3.98 -2.16 -0.89; H 4.49 -1.42 0.65; N 2.82 -0.55 2.59; C 3.02 -0.78 4.01; H 2.53 0.00 4.62; H 4.10 -0.75 4.25; H 2.62 -1.75 4.31; C 3.47 0.68 2.17; H 3.14 1.53 2.80; H 4.57 0.61 2.26; H 3.23 0.93 1.13; C -0.25 -2.10 3.50; H -1.08 -2.19 2.78; H -0.25 -1.08 3.90; H -0.40 -2.81 4.34; O 1.00 -2.37 2.89; H 1.32 -3.15 2.03"}]}], "rates": {"°C": [100, 200, 300, 400], "log10_rate_constant_cm3_per_molecule_and_s": {"ωB97M-V": [-38.8, -34.1, -30.9, -28.6], "PW6B95-D3(BJ)": [-38.5, -33.8, -30.7, -28.4], "PBE0-D3(BJ)": [-38.2, -33.6, -30.5, -28.3], "r²SCAN-D4": [-36.8, -32.5, -29.5, -27.5], "range": [2.0, 1.6, 1.4, 1.1]}, "ωB97M-V_log10_chance_per_collision": [-29.4, -24.8, -21.6, -19.3], "ωB97M-V_limited_at_300_°C_by": "a saddle", "ωB97M-V_tunnelling_factor_at_the_highest_saddle": [3.5, 2.0, 1.6, 1.4]}, "run_times": ["search over shapes, conformers and spins, with the learned potential OrbMol-v2, 3 runs (5 to 24 atoms): 9 to 66 s each on 4 vCPUs (AMD EPYC, Intel Xeon).", "ωB97X-D3(BJ) relaxations and vibrations, and single points in four functionals, in PySCF (24 atoms): 1,459 s on 8 vCPUs (AMD EPYC).", "ωB97X-D3(BJ) relaxations and vibrations, and single points in four functionals, in PySCF, 2 runs (5 to 6 atoms): 15 to 31 s each on 4 vCPUs (AMD EPYC).", "search over shapes, conformers and spins, with the learned potential OrbMol-v2 (25 atoms): 120 s on 16 vCPUs (AMD EPYC).", "ωB97X-D3(BJ) relaxations and vibrations, and single points in four functionals, in PySCF (25 atoms): 1,538 s on 16 vCPUs (AMD EPYC).", "search for a reaction's path, with the learned potential OrbMol-v2, 2 runs (30 atoms): 1,443 to 2,016 s each on 16 vCPUs (AMD EPYC).", "ωB97X-D3(BJ) saddle search and vibrations, and single points in four functionals, in PySCF (30 atoms): 2,034 s on 16 vCPUs (AMD EPYC)."]}